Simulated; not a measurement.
{"formula": "KBa3NbO6", "space_group": "R-3c", "property": "phonon spectrum", "method": {"name": "harmonic phonons by finite displacements in r²SCAN", "program": "The DFT code for the forces and phonopy 4.13 for the interpolation, with our own scripts for the force constants and sums", "known_error": "In our tests of r²SCAN on insulators without moments, the highest optical frequency at Γ, without any longitudinal shift, was typically 1.3% from the measured one (91 crystals) and the entropy at 298 K 1.2% (62), with nine in ten within about 6 and 4%, but one soft polar mode was 30% too low."}, "notes": ["The force constants are from frozen waves at 4 distinct wavevectors, on a superlattice that is at least 14 Å across.", "The LO–TO splitting is from Born charges and ε∞ found by perturbation theory with r²SCAN.", "The sums over the modes are given whether or not the crystal survives to each temperature, and leave out anharmonicity and thermal expansion.", "An instability between the calculated wavevectors could be missed, as could a weak one to a uniform strain.", "The Debye temperature is that of a Debye spectrum with the same mean frequency, and can lie far from the usual one, which rests on the sound waves.", "The dispersion's lines are in the reciprocal axes of the conventional cell, and run from Γ up to the wave that doubles the primitive cell. A point with * is interpolated, which is least sure for the lowest branches, and can make a real mode imaginary. At ζ = 0 the longitudinal modes have their shift for that direction.", "Wavevectors q are in the reciprocal axes of the conventional cell.", "The remaining notes are on the crystal's structure and ground state.", "In a wide-gap oxide of Ti, V, Nb, Ta, Mo or W, the gap in r²SCAN is typically 0 to 15% below the measured edge of absorption, by our tests."], "structure": {"cell": {"a": 10.199, "c": 12.734}, "sites": [["K", "6a", 0, 0, 0.25], ["Ba", "18e", 0.3547, 0, 0.25], ["Nb", "6b", 0, 0, 0], ["O", "36f", 0.0211, 0.1726, 0.4096]], "relaxed_in": "r²SCAN", "starting_structure": "a guess, made by putting other elements into another crystal's structure, and relaxing or resizing it with learned potentials"}, "values": {"has_imaginary_modes": false, "highest_frequency_cm-1": 655, "optical_frequencies_at_gamma_cm-1": [65, 65, 77, 77, 78, 78, 84, 85, 85, 90, 90, 100, 118, 121, 121, 138, 138, 142, 142, 145, 147, 147, 154, 163, 172, 172, 195, 222, 225, 225, 233, 233, 248, 264, 267, 271, 271, 282, 282, 313, 313, 331, 359, 359, 372, 372, 383, 387, 388, 388, 389, 404, 404, 418, 447, 453, 453, 464, 464, 482, 482, 649, 651], "frequencies_at_zone_boundary_cm-1": {"q = (1/2, 0, 1/2)": [51, 51, 58, 58, 73, 73, 84, 84, 86, 86, 90, 90, 98, 98, 105, 105, 113, 113, 132, 132, 133, 133, 145, 145, 157, 157, 170, 170, 187, 187, 225, 225, 228, 228, 250, 250, 268, 268, 277, 277, 283, 283, 332, 332, 340, 340, 372, 372, 380, 380, 386, 386, 405, 405, 416, 416, 432, 432, 458, 458, 468, 468, 537, 537, 651, 651], "q = (0, 1/2, 1)": [58, 58, 64, 68, 70, 76, 77, 78, 79, 79, 82, 90, 93, 94, 110, 112, 112, 127, 129, 136, 136, 140, 144, 150, 152, 159, 166, 176, 178, 181, 206, 222, 227, 244, 248, 248, 259, 267, 271, 277, 284, 290, 318, 329, 338, 342, 365, 370, 385, 387, 391, 393, 401, 403, 421, 423, 427, 427, 445, 446, 487, 489, 520, 549, 651, 654], "q = (0, 0, 3/2)": [67, 67, 72, 72, 72, 72, 80, 80, 80, 80, 95, 95, 99, 99, 99, 99, 124, 124, 128, 128, 128, 128, 150, 150, 168, 168, 168, 168, 170, 170, 223, 223, 223, 223, 264, 264, 267, 267, 281, 281, 281, 281, 340, 340, 340, 340, 361, 361, 386, 386, 386, 386, 402, 402, 422, 422, 422, 422, 473, 473, 505, 505, 505, 505, 654, 654]}, "dispersion_cm-1": {"(ζ, 0, 0)": {"ζ = 0": [0, 0, 0, 65, 68, 77, 77, 78, 78, 84, 85, 85, 90, 91, 100, 118, 121, 121, 138, 139, 142, 142, 145, 147, 154, 163, 172, 172, 195, 213, 222, 225, 225, 233, 233, 248, 264, 267, 271, 271, 282, 282, 313, 331, 356, 359, 372, 372, 383, 387, 388, 388, 389, 404, 404, 418, 439, 447, 453, 453, 464, 482, 482, 574, 649, 651], "ζ = 3/4*": [59, 60, 62, 63, 68, 75, 77, 78, 83, 84, 86, 94, 95, 95, 107, 108, 115, 123, 128, 132, 132, 136, 139, 157, 160, 163, 167, 170, 182, 187, 209, 217, 231, 239, 248, 250, 264, 272, 273, 279, 281, 289, 325, 335, 337, 342, 363, 376, 378, 389, 391, 393, 395, 407, 409, 422, 426, 439, 441, 460, 487, 495, 515, 542, 651, 655], "ζ = 3/2": [58, 58, 64, 68, 70, 76, 77, 78, 79, 79, 82, 90, 93, 94, 110, 112, 112, 127, 129, 136, 136, 140, 144, 150, 152, 159, 166, 176, 178, 181, 206, 222, 227, 244, 248, 248, 259, 267, 271, 277, 284, 290, 318, 329, 338, 342, 365, 370, 385, 387, 391, 393, 401, 403, 421, 423, 427, 427, 445, 446, 487, 489, 520, 549, 651, 654]}, "(ζ, ζ, 0)": {"ζ = 0": [0, 0, 0, 65, 68, 77, 77, 78, 78, 84, 85, 85, 90, 91, 100, 118, 121, 121, 138, 139, 142, 142, 145, 147, 154, 163, 172, 172, 195, 213, 222, 225, 225, 233, 233, 248, 264, 267, 271, 271, 282, 282, 313, 331, 356, 359, 372, 372, 383, 387, 388, 388, 389, 404, 404, 418, 439, 447, 453, 453, 464, 482, 482, 574, 649, 651], "ζ = 1/3*": [49, 53, 63, 67, 71, 72, 78, 78, 81, 84, 88, 93, 97, 98, 102, 102, 115, 119, 129, 133, 134, 135, 140, 153, 164, 165, 170, 173, 175, 196, 210, 223, 227, 241, 248, 252, 252, 269, 272, 277, 282, 288, 326, 330, 338, 344, 370, 373, 379, 386, 389, 393, 400, 403, 414, 420, 429, 437, 445, 447, 476, 489, 510, 556, 650, 655], "ζ = 1/2": [58, 58, 64, 68, 70, 76, 77, 78, 79, 79, 82, 90, 93, 94, 110, 112, 112, 127, 129, 136, 136, 140, 144, 150, 152, 159, 166, 176, 178, 181, 206, 222, 227, 244, 248, 248, 259, 267, 271, 277, 284, 290, 318, 329, 338, 342, 365, 370, 385, 387, 391, 393, 401, 403, 421, 423, 427, 427, 445, 446, 487, 489, 520, 549, 651, 654]}, "(0, 0, ζ)": {"ζ = 0": [0, 0, 0, 65, 65, 77, 77, 78, 79, 84, 85, 85, 90, 90, 100, 121, 121, 134, 138, 138, 142, 142, 145, 147, 147, 154, 163, 172, 172, 195, 224, 225, 225, 233, 233, 248, 264, 271, 271, 282, 282, 295, 313, 313, 359, 359, 372, 372, 374, 383, 387, 388, 388, 404, 404, 418, 447, 453, 453, 464, 464, 482, 482, 564, 649, 651], "ζ = 3/4*": [47, 47, 68, 68, 68, 73, 73, 75, 77, 83, 83, 95, 95, 96, 109, 116, 116, 117, 132, 132, 136, 136, 144, 157, 158, 158, 167, 173, 173, 178, 215, 215, 235, 235, 243, 260, 265, 273, 273, 274, 287, 287, 319, 319, 347, 352, 352, 375, 375, 386, 392, 392, 402, 409, 409, 416, 434, 439, 439, 469, 469, 516, 516, 536, 651, 652], "ζ = 3/2": [67, 67, 72, 72, 72, 72, 80, 80, 80, 80, 95, 95, 99, 99, 99, 99, 124, 124, 128, 128, 128, 128, 150, 150, 168, 168, 168, 168, 170, 170, 223, 223, 223, 223, 264, 264, 267, 267, 281, 281, 281, 281, 340, 340, 340, 340, 361, 361, 386, 386, 386, 386, 402, 402, 422, 422, 422, 422, 473, 473, 505, 505, 505, 505, 654, 654]}}, "density_of_states": {"bin_width_cm-1": 40, "percent_of_modes": [1, 11, 14, 12, 7, 6, 9, 3, 6, 10, 8, 5, 3, 2, 0, 0, 3]}, "mean_frequency_cm-1": 254, "mean_frequency_by_element_cm-1": {"K": 174, "Ba": 100, "Nb": 241, "O": 347}, "debye_temperature_of_the_mean_frequency_K": 488, "widest_gap_cm-1": 74, "branch_groups": [{"branches": 42, "range_cm-1": [0, 295], "kinetic_energy_percent": {"Ba": 42, "O": 35, "K": 14}}, {"branches": 22, "range_cm-1": [313, 574], "kinetic_energy_percent": {"O": 87, "Nb": 11}}, {"branches": 2, "range_cm-1": [648, 655], "kinetic_energy_percent": {"O": 100}}], "zero_point_energy_meV_per_atom": 47.3, "vibrational_free_energy_meV_per_atom": {"50 K": 47, "100 K": 44, "200 K": 29, "298 K": 5, "600 K": -107, "1000 K": -314}, "vibrational_entropy_J_per_K_mol_atoms": {"50 K": 2.9, "100 K": 8.7, "200 K": 19.2, "298 K": 27.2, "600 K": 43.2, "1000 K": 55.7}, "isochoric_heat_capacity_J_per_K_mol_atoms": {"50 K": 5.6, "100 K": 11.6, "200 K": 18.5, "298 K": 21.4, "600 K": 23.9, "1000 K": 24.6}, "isochoric_specific_heat_at_298_K_J_per_g_K": 0.368, "mean_on_site_force_constant_N_per_m": {"K": 83, "Ba": 99, "Nb": 407, "O": 130}, "rms_displacement_along_one_axis_at_298_K_Å": {"K": 0.11, "Ba": 0.091, "Nb": 0.068, "O": 0.095}, "rms_displacement_along_one_axis_at_0_K_Å": {"K": 0.055, "Ba": 0.038, "Nb": 0.033, "O": 0.061}, "rms_displacement_by_axis_at_298_K_Å": {"K": {"c": 0.077, "perpendicular to c": 0.123}, "Ba": {"c": 0.094, "perpendicular to c": 0.09}, "Nb": {"c": 0.069, "perpendicular to c": 0.068}, "O": {"c": 0.091, "perpendicular to c": 0.097}}}, "ground_state": {"method": "r²SCAN", "program": "dft", "energy_above_hull_meV_per_atom": 0, "magnetic_order": "none"}, "notes_on_the_results": {"notes": ["The optical frequencies at Γ are without the shift of the longitudinal modes, which takes none above the highest.", "The zone's boundary is listed only where a wave doubles the cell. The softest mode there has 75% of its kinetic energy on Ba and 10% on K, and moves the atoms mostly perpendicular to c. K moves furthest."]}, "run_times": {"this_property": ["r²SCAN single point, 15 runs (22 atoms, 32 k-points): 18 to 57 s each on 4 vCPUs (Intel Xeon), summing to 10 min.", "r²SCAN single point, 42 runs (44 atoms, 16 k-points): 13 to 70 s each on 16 vCPUs, summing to 17 min.", "r²SCAN DFPT permittivity and Born charges with their ground state (22 atoms, 32 k-points, further k-points of its own for the field's response): 14 s on 16 vCPUs (Intel Xeon).", "phonopy, phonon spectrum and thermal properties from given force constants (22 atoms): 6 s on 4 vCPUs (Intel Xeon).", "phonopy, phonon density of states from given force constants (22 atoms): 3 s on 4 vCPUs (Intel Xeon).", "phonopy, phonon dispersion from given force constants (22 atoms): 2 s on 4 vCPUs (Intel Xeon).", "Together these used 5.3 vCPU-hours."]}}